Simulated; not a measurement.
{"material": "Fm-3m Ag(111) on Pnma SrZnO₂(001)", "family": "metals on semiconductors and insulators", "design": {"substrate": "SrZnO2", "film": "Ag", "fit": 1}, "method": "One abrupt interface between two stoichiometric slabs in vacuum, at 0 K, with the film strained to the substrate. Indices are on the axes of each space group's standard setting. Each crystal was relaxed beforehand in r²SCAN+rVV10 in VASP. The learned potential PET-MAD ranked its faces and endings, and with D3 chose the arrangement, and but for magnetic metals and some other magnets set the film's thinning and inner displacements and each slab's far face, which DFT holds as they are. r²SCAN+rVV10 in our DFT code (PAW, 480 eV, dipole correction) relaxed up to 6 Å on each side of the interface, and the same atoms of each slab alone, for up to three pairs of endings. The values are those of the pair with the highest work of separation less the cost of its two cuts, which is the potential's less what the bare slabs gain in DFT. Band edges are those of the unstrained bulk crystals in HSE06, plus any spin–orbit shift from r²SCAN in VASP, lined up by the atoms' potentials in each slab's middle, and followed to the interface along any field there.", "check_against_measurements": {"summary": "The barriers were compared with published measurements on 249 pairs, whatever face was measured and with a pair's two barriers related by its measured gap, and were 0.45 eV off for electrons and 0.53 for holes (root mean square), with the largest misses on wide gaps. Their differences between two substrates under one metal beat predicting none, though for electrons only narrowly without the gaps of over 5 eV, but those between two metals on one substrate didn't: they were 0.44 eV off against 0.38, though 70% of those measured at 0.2 eV or more had the right sign. The works were compared with those of 62 pairs, mostly from liquid drops on ceramics or glass and then raised by 28% (the median by which the solid metals' calculated surface energies exceed their liquids' measured surface tensions), and were 0.76 J/m² too high on average, most of all on nitrides, SiC and diamond, and their differences were worse than predicting none (1.04 against 0.54 J/m²). The dipole is unchecked. Where two metals' barriers were calculated to differ by 0.65 eV or more, the measured difference was typically a third of that, so a ranking of metals is the calculation's, and may not hold in real contacts. The 25 electron barriers that were calculated at 0.6 eV or less, with 1.5 eV or more for holes, were 0.5 eV too low on average. About a fifth of the library was added after this comparison: most of its magnets, ordered alloys and semimetals, every crystal of over 24 atoms, and those with Pr, Nd or a noble gas. Eleven electron barriers with those metals, seven of them Cr's, were then 0.77 eV off, or 0.43 without Cr on BN, which was 2.2 eV too low. Three more were stopped unfinished.", "properties": {"electron barrier": {"bar": "missed, with an error in a change of substrate of 0.63 eV, against a bar of 0.40 and 1.31 for predicting no change", "least_change_taken_as_resolved": "0.65 eV"}, "hole barrier": {"bar": "missed, with an error in a change of substrate of 0.80 eV, against a bar of 0.40 and 1.71 for predicting no change", "least_change_taken_as_resolved": "0.8 eV"}}, "failed": {"a barrier's change between two metals on one substrate": "an error of 0.44 eV, against a bar of 0.40 and 0.38 for predicting no change", "work of separation": "an error in a change of 1.04 J/m², against a bar of 0.45 and 0.54 for predicting no change"}}, "warnings": ["Nothing tests how far the two crystals would react in time, or whether this interface could be grown. Other faces, endings or oxygen contents can give very different values."], "caution": "Some of these results are doubtful; see the notes after them.", "substrate": {"formula": "SrZnO2", "space_group": "Pnma", "lattice_lengths_A": [5.791, 3.333, 11.318], "face": "(001)", "cells_in_the_ending": 1, "outer_planes_before_relaxing": "O, SrZn at 1.0 Å, O₂ at 2.4 Å", "on_the_relaxed_bare_face": "each element's outermost atom lies at a depth of 0.0 Å for O, 0.7 Å for Zn and 1.0 Å for Sr", "hse06_gap_eV": 3.86, "r2scan_rvv10_gap_without_spin_orbit_coupling_eV": 2.74, "spin_orbit_coupling_included": true, "bare_ionisation_energy_eV": 6.43, "bare_electron_affinity_eV": 2.57}, "film": {"formula": "Ag", "space_group": "Fm-3m", "lattice_lengths_A": [4.083, 4.083, 4.083], "face": "(111)", "cells_in_the_ending": 1, "outer_planes_before_relaxing": "Ag, Ag at 2.4 Å", "note": "The lattice lengths are the unstrained crystal's, and the bare levels the strained film's.", "bare_work_function_eV": 4.49}, "fit": "8 cells of Ag(111) on 3 of SrZnO₂(001), with [10-1] along [100], in 57.9 Å² and 136 atoms; the film is strained by +0.3% and +0.0% in the plane and +0.1% along its normal", "values": {"electron_barrier_eV": 0.97, "hole_barrier_eV": 2.89, "work_of_separation_J_per_m2": 1.09, "shortest_distance_across_A": 2.27, "interface_dipole_eV": 0.95}, "standard_errors": {}, "definitions": {"electron_barrier_eV": "The substrate's conduction edge less the Fermi level.", "hole_barrier_eV": "The Fermi level less the substrate's valence edge.", "work_of_separation_J_per_m2": "The energy to part the interface into two relaxed slabs, with the film still strained.", "shortest_distance_across_A": "The shortest distance between an atom of the substrate and one of the film.", "interface_dipole_eV": "How far joining raises the film's levels against the substrate's, from where a common vacuum level puts them."}, "search": ["the learned potential PET-MAD, with D3's dispersion, relaxed 32 placings, and has a work of separation of 1.20 J/m² for this one", "SrZnO₂ ends, before relaxing and in one cell of its face, in O, SrZn at 1.0 Å, O₂ at 2.4 Å"], "other_endings": [], "bonding": "shortest distance across 2.27 Å (Ag–O, the film's atom first); contacts within 1.17 times their covalent radii and 0.7 Å of both atoms' shortest: Ag–O 3.5 per nm² at 2.27–2.46 Å, Ag–Zn 3.5 per nm² at 3.03 Å, Ag–Sr 8.6 per nm² at 3.25–3.80 Å", "structure": {"cell_A": [[0.0, 5.791, 0.0], [-9.999, 0.0, 0.0], [0.0, 0.0, 46.08]], "symbols": "O Zn Sr O O Sr Zn O O Zn Sr O O Sr Zn O O Zn Sr O O Sr Zn O O Zn Sr O O Sr Zn O O Zn Sr O O Sr Zn O O Zn Sr O O Sr Zn O O Zn Sr O O Sr Zn O O Zn Sr O O Sr Zn O O Zn Sr O O Sr Zn O O Zn Sr O O Sr Zn O O Zn Sr O O Sr Zn O O Zn Sr O O Sr Zn O Ag Ag Ag Ag Ag Ag Ag Ag Ag Ag Ag Ag Ag Ag Ag Ag Ag Ag Ag Ag Ag Ag Ag Ag Ag Ag Ag Ag Ag Ag Ag Ag Ag Ag Ag Ag Ag Ag Ag Ag", "substrate_atoms": 96, "positions_from_the_learned_potential_A": [[-4.17, 4.41, 6.64], [-5.83, 3.94, 7.34], [-4.17, 0.88, 7.59], [-5.83, 2.44, 8.64], [-5.83, 5.42, 8.96], [-4.17, 3.9, 10.07], [-5.83, 1.1, 10.2], [-4.16, 1.49, 11.17], [-5.83, 4.29, 12.06], [-4.17, 4.61, 13.08], [-5.83, 1.78, 13.09], [-4.17, 0.29, 14.35], [-4.17, 3.19, 14.52], [-5.83, 4.68, 15.78], [-4.17, 1.71, 15.79], [-5.83, 1.39, 16.81], [-4.17, 4.4, 17.72], [-5.83, 4.08, 18.74], [-4.17, 1.11, 18.75], [-5.83, 2.61, 20.01], [-5.83, 5.5, 20.18], [-4.17, 4.01, 21.43], [-5.83, 1.18, 21.45], [-4.17, 1.5, 22.47], [-5.83, 4.32, 23.38], [-4.17, 4.72, 24.35], [-5.83, 1.89, 24.41], [-4.18, 0.39, 25.62], [-4.17, 3.32, 25.88], [-5.83, 4.84, 26.98], [-4.17, 1.85, 27.16], [-5.84, 1.37, 27.98], [-0.83, 4.41, 6.64], [-2.5, 3.94, 7.34], [-0.83, 0.88, 7.59], [-2.5, 2.44, 8.64], [-2.5, 5.42, 8.96], [-0.83, 3.9, 10.07], [-2.5, 1.1, 10.2], [-0.83, 1.49, 11.17], [-2.5, 4.29, 12.06], [-0.83, 4.61, 13.08], [-2.5, 1.78, 13.09], [-0.83, 0.29, 14.35], [-0.83, 3.19, 14.52], [-2.5, 4.68, 15.78], [-0.83, 1.71, 15.79], [-2.5, 1.39, 16.81], [-0.83, 4.4, 17.72], [-2.5, 4.08, 18.74], [-0.83, 1.11, 18.75], [-2.5, 2.61, 20.01], [-2.5, 5.5, 20.18], [-0.83, 4.01, 21.43], [-2.5, 1.18, 21.45], [-0.83, 1.5, 22.47], [-2.51, 4.32, 23.38], [-0.84, 4.72, 24.34], [-2.51, 1.89, 24.42], [-0.86, 0.39, 25.61], [-0.85, 3.33, 25.86], [-2.5, 4.85, 26.98], [-0.85, 1.85, 27.15], [-2.5, 1.38, 27.96], [-7.5, 4.41, 6.64], [-9.16, 3.94, 7.34], [-7.5, 0.88, 7.59], [-9.17, 2.44, 8.64], [-9.17, 5.42, 8.96], [-7.5, 3.9, 10.07], [-9.16, 1.1, 10.2], [-7.5, 1.49, 11.17], [-9.17, 4.29, 12.06], [-7.5, 4.61, 13.08], [-9.17, 1.78, 13.09], [-7.5, 0.29, 14.35], [-7.5, 3.19, 14.52], [-9.17, 4.68, 15.78], [-7.5, 1.71, 15.79], [-9.17, 1.39, 16.81], [-7.5, 4.4, 17.72], [-9.17, 4.08, 18.74], [-7.5, 1.11, 18.75], [-9.17, 2.61, 20.01], [-9.17, 5.5, 20.18], [-7.5, 4.01, 21.43], [-9.17, 1.18, 21.45], [-7.5, 1.5, 22.47], [-9.17, 4.32, 23.38], [-7.49, 4.72, 24.34], [-9.17, 1.89, 24.43], [-7.48, 0.39, 25.6], [-7.49, 3.33, 25.86], [-9.17, 4.85, 26.96], [-7.48, 1.85, 27.14], [-9.16, 1.37, 27.85], [-9.6, 5.54, 39.44], [-1.27, 5.54, 37.08], [-0.44, 1.2, 34.74], [-9.6, 5.55, 32.41], [-1.27, 5.5, 30.07], [-7.1, 4.09, 39.44], [-8.77, 4.09, 37.08], [-7.94, 5.54, 34.74], [-7.09, 4.08, 32.39], [-8.75, 4.09, 30.09], [-9.6, 2.65, 39.44], [-1.27, 2.64, 37.08], [-0.44, 4.09, 34.74], [-9.63, 2.64, 32.39], [-1.3, 2.72, 29.97], [-7.1, 1.2, 39.44], [-8.77, 1.2, 37.08], [-7.94, 2.65, 34.74], [-7.12, 1.21, 32.37], [-8.82, 1.2, 30.07], [-4.6, 5.54, 39.44], [-6.27, 5.54, 37.08], [-5.44, 1.2, 34.74], [-4.6, 5.55, 32.4], [-6.3, 5.53, 30.08], [-2.1, 4.09, 39.44], [-3.77, 4.09, 37.08], [-2.94, 5.54, 34.74], [-2.11, 4.09, 32.4], [-3.81, 4.11, 30.05], [-4.6, 2.65, 39.44], [-6.27, 2.64, 37.08], [-5.44, 4.09, 34.74], [-4.61, 2.63, 32.37], [-6.27, 2.68, 29.98], [-2.1, 1.2, 39.44], [-3.77, 1.2, 37.08], [-2.94, 2.65, 34.74], [-2.1, 1.21, 32.38], [-3.75, 1.18, 30.06]], "relaxed_positions_A": [[-4.17, 4.41, 6.64], [-5.83, 3.94, 7.34], [-4.17, 0.88, 7.59], [-5.83, 2.44, 8.64], [-5.83, 5.42, 8.96], [-4.17, 3.9, 10.07], [-5.83, 1.1, 10.2], [-4.16, 1.49, 11.17], [-5.83, 4.29, 12.06], [-4.17, 4.61, 13.08], [-5.83, 1.78, 13.09], [-4.17, 0.29, 14.35], [-4.17, 3.19, 14.52], [-5.83, 4.68, 15.78], [-4.17, 1.71, 15.79], [-5.83, 1.39, 16.81], [-4.17, 4.4, 17.72], [-5.83, 4.08, 18.74], [-4.17, 1.11, 18.75], [-5.83, 2.61, 20.01], [-5.83, 5.5, 20.18], [-4.17, 4.01, 21.43], [-5.83, 1.18, 21.45], [-4.17, 1.5, 22.47], [-5.83, 4.3, 23.36], [-4.17, 4.69, 24.34], [-5.83, 1.87, 24.4], [-4.18, 0.37, 25.6], [-4.18, 3.31, 25.87], [-5.83, 4.82, 26.97], [-4.19, 1.82, 27.14], [-5.84, 1.34, 27.97], [-0.83, 4.41, 6.64], [-2.5, 3.94, 7.34], [-0.83, 0.88, 7.59], [-2.5, 2.44, 8.64], [-2.5, 5.42, 8.96], [-0.83, 3.9, 10.07], [-2.5, 1.1, 10.2], [-0.83, 1.49, 11.17], [-2.5, 4.29, 12.06], [-0.83, 4.61, 13.08], [-2.5, 1.78, 13.09], [-0.83, 0.29, 14.35], [-0.83, 3.19, 14.52], [-2.5, 4.68, 15.78], [-0.83, 1.71, 15.79], [-2.5, 1.39, 16.81], [-0.83, 4.4, 17.72], [-2.5, 4.08, 18.74], [-0.83, 1.11, 18.75], [-2.5, 2.61, 20.01], [-2.5, 5.5, 20.18], [-0.83, 4.01, 21.43], [-2.5, 1.18, 21.45], [-0.83, 1.5, 22.47], [-2.51, 4.29, 23.37], [-0.84, 4.69, 24.35], [-2.5, 1.87, 24.42], [-0.85, 0.36, 25.6], [-0.85, 3.31, 25.87], [-2.51, 4.82, 26.99], [-0.86, 1.83, 27.16], [-2.52, 1.33, 27.94], [-7.5, 4.41, 6.64], [-9.16, 3.94, 7.34], [-7.5, 0.88, 7.59], [-9.17, 2.44, 8.64], [-9.17, 5.42, 8.96], [-7.5, 3.9, 10.07], [-9.16, 1.1, 10.2], [-7.5, 1.49, 11.17], [-9.17, 4.29, 12.06], [-7.5, 4.61, 13.08], [-9.17, 1.78, 13.09], [-7.5, 0.29, 14.35], [-7.5, 3.19, 14.52], [-9.17, 4.68, 15.78], [-7.5, 1.71, 15.79], [-9.17, 1.39, 16.81], [-7.5, 4.4, 17.72], [-9.17, 4.08, 18.74], [-7.5, 1.11, 18.75], [-9.17, 2.61, 20.01], [-9.17, 5.5, 20.18], [-7.5, 4.01, 21.43], [-9.17, 1.18, 21.45], [-7.5, 1.5, 22.47], [-9.17, 4.29, 23.37], [-7.5, 4.69, 24.34], [-9.17, 1.87, 24.43], [-7.49, 0.37, 25.59], [-7.49, 3.32, 25.86], [-9.17, 4.83, 26.98], [-7.48, 1.83, 27.12], [-9.16, 1.36, 27.84], [-9.58, 5.55, 39.48], [-1.25, 5.55, 37.12], [-0.42, 1.21, 34.77], [-9.58, 5.56, 32.44], [-1.26, 5.52, 30.11], [-7.08, 4.1, 39.48], [-8.75, 4.1, 37.12], [-7.92, 5.55, 34.77], [-7.08, 4.09, 32.42], [-8.75, 4.1, 30.13], [-9.58, 2.65, 39.48], [-1.25, 2.65, 37.12], [-0.42, 4.1, 34.77], [-9.6, 2.64, 32.42], [-1.28, 2.72, 30.03], [-7.08, 1.2, 39.48], [-8.75, 1.2, 37.12], [-7.92, 2.65, 34.77], [-7.1, 1.22, 32.39], [-8.81, 1.2, 30.08], [-4.58, 5.55, 39.48], [-6.25, 5.55, 37.12], [-5.42, 1.21, 34.77], [-4.59, 5.57, 32.42], [-6.28, 5.54, 30.11], [-2.08, 4.1, 39.48], [-3.75, 4.1, 37.12], [-2.92, 5.55, 34.77], [-2.1, 4.09, 32.44], [-3.79, 4.11, 30.09], [-4.58, 2.65, 39.48], [-6.25, 2.65, 37.12], [-5.42, 4.1, 34.77], [-4.6, 2.63, 32.4], [-6.26, 2.69, 30.0], [-2.08, 1.2, 39.48], [-3.75, 1.2, 37.12], [-2.92, 2.65, 34.77], [-2.09, 1.22, 32.41], [-3.73, 1.19, 30.07]], "largest_force_eV_per_A": 0.058}, "notes_on_the_results": {"known_limit": "Against measurements of liquid metals on crystals with a gap, this method's works of separation did worse than predicting no change. They are those of ideal, clean faces, and can be many times the measured ones, above all on diamond, SiC and nitrides. "}, "run_times": ["structure search with the learned potential PET-MAD and D3 (136 atoms): 242 s on 16 vCPUs (AMD EPYC).", "r²SCAN+rVV10 potentials and edges of a bulk crystal in our DFT code (16 atoms): 10 s on 16 vCPUs (Intel Xeon).", "HSE06 band edges of a bulk crystal in our DFT code (16 atoms): 8 s on 16 vCPUs (AMD EPYC).", "r²SCAN+rVV10 relaxation of a slab in our DFT code, 3 runs (40 to 136 atoms): 43 to 399 s each on 16 vCPUs (AMD EPYC).", "r²SCAN+rVV10 single point of a slab in our DFT code, 3 runs (40 to 136 atoms): 42 to 443 s each on 16 vCPUs (AMD EPYC)."]}